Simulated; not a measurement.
{"material": "P6₃/mmc Ru₂B₃(10-12) on P-3m1 TiS₂(0001)", "family": "metals on semiconductors and insulators", "design": {"substrate": "TiS2", "film": "Ru2B3", "fit": 1}, "method": "One abrupt interface between two stoichiometric slabs in vacuum, at 0 K, with the film strained to the substrate. Indices are on the axes of each space group's standard setting. Each crystal was relaxed beforehand in r²SCAN+rVV10 in VASP. The learned potential PET-MAD ranked its faces and endings, and with D3 chose the arrangement, and but for magnetic metals and some other magnets set the film's thinning and inner displacements and each slab's far face, which DFT holds as they are. r²SCAN+rVV10 in our DFT code (PAW, 480 eV, dipole correction) relaxed up to 6 Å on each side of the interface, and the same atoms of each slab alone, for up to three pairs of endings. The values are those of the pair with the highest work of separation less the cost of its two cuts, which is the potential's less what the bare slabs gain in DFT. Band edges are those of the unstrained bulk crystals in HSE06, plus any spin–orbit shift from r²SCAN in VASP, lined up by the atoms' potentials in each slab's middle, and followed to the interface along any field there.", "check_against_measurements": {"summary": "The barriers were compared with published measurements on 249 pairs, whatever face was measured and with a pair's two barriers related by its measured gap, and were 0.45 eV off for electrons and 0.53 for holes (root mean square), with the largest misses on wide gaps. Their differences between two substrates under one metal beat predicting none, though for electrons only narrowly without the gaps of over 5 eV, but those between two metals on one substrate didn't: they were 0.44 eV off against 0.38, though 70% of those measured at 0.2 eV or more had the right sign. The works were compared with those of 62 pairs, mostly from liquid drops on ceramics or glass and then raised by 28% (the median by which the solid metals' calculated surface energies exceed their liquids' measured surface tensions), and were 0.76 J/m² too high on average, most of all on nitrides, SiC and diamond, and their differences were worse than predicting none (1.04 against 0.54 J/m²). The dipole is unchecked. Where two metals' barriers were calculated to differ by 0.65 eV or more, the measured difference was typically a third of that, so a ranking of metals is the calculation's, and may not hold in real contacts. The 25 electron barriers that were calculated at 0.6 eV or less, with 1.5 eV or more for holes, were 0.5 eV too low on average. About a fifth of the library was added after this comparison: most of its magnets, ordered alloys and semimetals, every crystal of over 24 atoms, and those with Pr, Nd or a noble gas. Eleven electron barriers with those metals, seven of them Cr's, were then 0.77 eV off, or 0.43 without Cr on BN, which was 2.2 eV too low. Three more were stopped unfinished.", "properties": {"electron barrier": {"bar": "missed, with an error in a change of substrate of 0.63 eV, against a bar of 0.40 and 1.31 for predicting no change", "least_change_taken_as_resolved": "0.65 eV"}, "hole barrier": {"bar": "missed, with an error in a change of substrate of 0.80 eV, against a bar of 0.40 and 1.71 for predicting no change", "least_change_taken_as_resolved": "0.8 eV"}}, "failed": {"a barrier's change between two metals on one substrate": "an error of 0.44 eV, against a bar of 0.40 and 0.38 for predicting no change", "work of separation": "an error in a change of 1.04 J/m², against a bar of 0.45 and 0.54 for predicting no change"}}, "known_limit": "Against measurements of liquid metals on crystals with a gap, this method's works of separation did worse than predicting no change. They are those of ideal, clean faces, and can be many times the measured ones, above all on diamond, SiC and nitrides.", "warnings": ["Nothing tests how far the two crystals would react in time, or whether this interface could be grown. Other faces, endings or oxygen contents can give very different values."], "caution": "Some of these results are doubtful; see the notes after them.", "substrate": {"formula": "TiS2", "space_group": "P-3m1", "lattice_lengths_A": [3.412, 3.412, 5.724], "face": "(0001)", "cells_in_the_ending": 1, "outer_planes_before_relaxing": "S, Ti at 1.4 Å, S at 2.8 Å", "on_the_relaxed_bare_face": "each element's outermost atom lies at a depth of 0.0 Å for S and 1.4 Å for Ti", "hse06_gap_eV": 0.61, "r2scan_rvv10_gap_without_spin_orbit_coupling_eV": 0.12, "spin_orbit_coupling_included": false, "bare_ionisation_energy_eV": 6.28, "bare_electron_affinity_eV": 5.67}, "film": {"formula": "Ru2B3", "space_group": "P6_3/mmc", "lattice_lengths_A": [2.907, 2.907, 12.76], "face": "(10-12)", "cells_in_the_ending": 1, "outer_planes_before_relaxing": "RuB, RuB at 0.6 Å, RuB₂ at 1.2 Å, RuB₂ at 1.9 Å (the cut goes through a plane of RuB₂, and leaves it partly filled, with RuB)", "on_the_relaxed_bare_face": "each element's outermost atom lies at a depth of 0.0 Å for B and 0.2 Å for Ru", "note": "The lattice lengths are the unstrained crystal's, and the bare levels the strained film's.", "bare_work_function_eV": 5.1}, "fit": "2 cells of Ru₂B₃(10-12) on 8 of TiS₂(0001), with [1-210] along [1-100], in 80.7 Å² and 196 atoms; the film is strained by +1.7% and −0.5% in the plane and −0.3% along its normal", "values": {"electron_barrier_eV": 0.25, "hole_barrier_eV": 0.37, "work_of_separation_J_per_m2": 1.16, "shortest_distance_across_A": 1.85, "interface_dipole_eV": -0.82}, "standard_errors": {"work_of_separation_J_per_m2": 0.02, "electron_barrier_eV": 0.2, "hole_barrier_eV": 0.2, "interface_dipole_eV": 0.2, "shortest_distance_across_A": 0.02}, "definitions": {"electron_barrier_eV": "The substrate's conduction edge less the Fermi level.", "hole_barrier_eV": "The Fermi level less the substrate's valence edge.", "work_of_separation_J_per_m2": "The energy to part the interface into two relaxed slabs, with the film still strained.", "shortest_distance_across_A": "The shortest distance between an atom of the substrate and one of the film.", "interface_dipole_eV": "How far joining raises the film's levels against the substrate's, from where a common vacuum level puts them.", "standard_errors": "Rough allowances for tied endings, a field in a slab, charge in r²SCAN's bands or a semimetal's gap on the k-mesh. They aren't statistical, and leave out the method's own error."}, "search": ["the learned potential PET-MAD, with D3's dispersion, relaxed 30 placings of 3 pairs of endings, and has a work of separation of 1.51 J/m² for this one", "TiS₂ ends, before relaxing and in one cell of its face, in S, Ti at 1.4 Å, S at 2.8 Å", "Ru₂B₃ ends, before relaxing and in one cell of its face, in RuB, RuB at 0.6 Å, RuB₂ at 1.2 Å, RuB₂ at 1.9 Å (the cut goes through a plane of RuB₂, and leaves it partly filled, with RuB)"], "other_endings": ["in the same DFT with Ru₂B₃ ending in RuB₂, RuB₂ at 0.9 Å, RuB at 1.4 Å, RuB at 2.0 Å (the cut goes through a plane of RuB₃, and leaves it partly filled, with RuB₂), which ranks 0.03 J/m² behind: electron barrier 0.24 eV, hole barrier 0.37 eV, dipole −0.87 eV and work of separation 1.20 J/m², with a bare work function of 5.04 eV for Ru₂B₃ and B–S nearest across (its joined cell's furthest atom, of B, moved 1.66 Å; less sure, for charge in r²SCAN's own bands, a rearranged joined cell and a rearranged bare slab)", "in the same DFT with Ru₂B₃ ending in RuB, RuB₂ at 0.7 Å, RuB₂ at 1.4 Å, RuB at 2.0 Å (the cut goes through a plane of Ru₂B, and leaves it partly filled, with RuB), which ranks 0.13 J/m² behind: electron barrier 0.24 eV, hole barrier 0.38 eV, dipole −0.98 eV and work of separation 1.03 J/m², with a bare work function of 4.92 eV for Ru₂B₃ and B–S nearest across (its joined cell's furthest atom, of Ti, moved 0.33 Å; less sure, for charge in r²SCAN's own bands and a rearranged bare slab)", "another pair of endings ties with the first, in this ranking or in the potential's alone, so its values could have come first"], "bonding": "shortest distance across 1.85 Å (B–S, the film's atom first); contacts within 1.17 times their covalent radii and 0.7 Å of both atoms' shortest: B–S 5.0 per nm² at 1.85–2.07 Å, Ru–S 11.2 per nm² at 2.39–2.68 Å", "structure": {"cell_A": [[0.0, 5.91, 0.0], [-13.649, 0.0, 0.0], [0.0, 0.0, 46.08]], "symbols": "S Ti S S Ti S S Ti S S Ti S S Ti S S Ti S S Ti S S Ti S S Ti S S Ti S S Ti S S Ti S S Ti S S Ti S S Ti S S Ti S S Ti S S Ti S S Ti S S Ti S S Ti S S Ti S S Ti S S Ti S S Ti S S Ti S S Ti S S Ti S S Ti S S Ti S S Ti S S Ti S B Ru B B Ru B B Ru Ru B B Ru B B Ru B B Ru Ru B B Ru B B Ru B B Ru Ru B B Ru B B Ru B B Ru Ru B B Ru B B Ru B B Ru Ru B B Ru B B Ru B B Ru Ru B B Ru B B Ru B B Ru Ru B B Ru B B Ru B B Ru Ru B B Ru B B Ru B B Ru Ru B B Ru B B Ru B B Ru Ru B", "substrate_atoms": 96, "positions_from_the_learned_potential_A": [[-8.53, 0.98, 6.76], [-10.24, 5.9, 8.17], [-10.24, 1.97, 9.57], [-8.53, 0.98, 12.48], [-10.24, 0.0, 13.89], [-10.24, 1.97, 15.3], [-8.53, 0.98, 18.21], [-10.24, 0.0, 19.62], [-10.24, 1.97, 21.02], [-8.63, 1.02, 24.31], [-10.42, 0.09, 25.63], [-10.44, 1.93, 27.33], [-10.24, 3.93, 6.76], [-11.95, 2.94, 8.17], [-11.94, 4.92, 9.57], [-10.24, 3.94, 12.48], [-11.94, 2.96, 13.89], [-11.94, 4.93, 15.3], [-10.24, 3.94, 18.21], [-11.94, 2.96, 19.62], [-11.94, 4.93, 21.02], [-10.23, 3.99, 24.31], [-12.01, 3.01, 25.52], [-12.22, 4.94, 27.02], [-5.12, 0.98, 6.76], [-6.83, 5.9, 8.17], [-6.83, 1.97, 9.57], [-5.12, 0.98, 12.48], [-6.82, 0.0, 13.89], [-6.82, 1.97, 15.3], [-5.12, 0.98, 18.21], [-6.82, 0.0, 19.62], [-6.82, 1.97, 21.02], [-5.31, 0.98, 23.95], [-6.86, 5.89, 25.56], [-6.66, 2.04, 26.88], [-6.83, 3.93, 6.76], [-8.54, 2.94, 8.17], [-8.53, 4.92, 9.57], [-6.82, 3.94, 12.48], [-8.53, 2.96, 13.89], [-8.53, 4.93, 15.3], [-6.82, 3.94, 18.21], [-8.53, 2.96, 19.62], [-8.53, 4.93, 21.02], [-7.01, 3.94, 24.21], [-8.63, 2.9, 25.76], [-8.72, 5.01, 27.09], [-1.71, 0.98, 6.76], [-3.42, 5.9, 8.17], [-3.41, 1.97, 9.57], [-1.71, 0.98, 12.48], [-3.41, 0.0, 13.89], [-3.41, 1.97, 15.3], [-1.71, 0.98, 18.21], [-3.41, 0.0, 19.62], [-3.41, 1.97, 21.02], [-1.69, 0.93, 23.74], [-3.48, 0.03, 25.11], [-3.31, 2.02, 26.59], [-3.41, 3.93, 6.76], [-5.12, 2.94, 8.17], [-5.12, 4.92, 9.57], [-3.41, 3.94, 12.48], [-5.12, 2.96, 13.89], [-5.12, 4.93, 15.3], [-3.41, 3.94, 18.21], [-5.12, 2.96, 19.62], [-5.12, 4.93, 21.02], [-3.44, 3.93, 23.78], [-5.04, 3.01, 25.2], [-4.93, 4.95, 26.79], [-11.94, 0.98, 6.76], [-0.0, 5.9, 8.17], [-0.0, 1.97, 9.57], [-11.94, 0.98, 12.48], [0.0, 0.0, 13.89], [-0.0, 1.97, 15.3], [-11.94, 0.98, 18.21], [0.0, 0.0, 19.62], [-0.0, 1.97, 21.02], [-11.83, 1.06, 24.04], [-13.61, 0.05, 25.18], [-0.14, 1.94, 26.73], [-0.0, 3.93, 6.76], [-1.71, 2.94, 8.17], [-1.71, 4.92, 9.57], [-13.65, 3.94, 12.48], [-1.71, 2.96, 13.89], [-1.71, 4.93, 15.3], [-13.65, 3.94, 18.21], [-1.71, 2.96, 19.62], [-1.71, 4.93, 21.02], [-13.5, 3.94, 23.87], [-1.58, 2.85, 25.06], [-1.69, 4.88, 26.42], [-2.42, 0.5, 39.32], [-0.96, 4.93, 39.1], [-9.84, 1.97, 38.93], [-9.09, 0.49, 38.79], [-4.5, 0.5, 38.57], [-3.0, 4.94, 38.56], [-12.66, 1.98, 38.27], [-11.13, 0.5, 37.93], [-7.23, 0.5, 37.67], [-5.67, 4.94, 37.55], [-1.65, 1.98, 37.15], [-0.04, 0.5, 36.88], [-9.2, 0.5, 36.9], [-8.18, 4.93, 36.41], [-3.68, 1.98, 36.37], [-2.08, 0.5, 36.12], [-11.79, 0.5, 35.89], [-10.2, 4.93, 35.59], [-6.28, 1.98, 35.35], [-4.69, 0.5, 35.1], [-0.75, 0.5, 34.84], [-12.8, 4.93, 34.58], [-8.3, 1.98, 34.56], [-7.28, 0.5, 34.08], [-2.77, 0.5, 34.06], [-1.17, 4.93, 33.79], [-10.9, 1.98, 33.54], [-9.29, 0.5, 33.28], [-5.38, 0.5, 33.04], [-3.77, 4.93, 32.79], [-13.48, 1.98, 32.5], [-11.9, 0.51, 32.24], [-7.4, 0.5, 32.23], [-6.37, 4.94, 31.76], [-1.86, 1.97, 31.73], [-0.23, 0.47, 31.43], [-10.0, 0.51, 31.2], [-8.36, 4.93, 30.96], [-4.49, 1.98, 30.77], [-2.87, 0.45, 30.44], [-12.5, 0.44, 30.01], [-10.91, 4.93, 29.96], [-6.48, 1.97, 29.92], [-5.47, 0.49, 29.46], [-0.89, 0.5, 29.44], [-12.88, 4.93, 28.87], [-9.08, 1.97, 28.79], [-7.44, 0.52, 28.64], [-3.63, 0.47, 28.45], [-2.04, 4.9, 28.24], [-2.42, 3.46, 39.32], [-0.96, 1.98, 39.1], [-9.84, 4.92, 38.93], [-9.09, 3.45, 38.79], [-4.5, 3.46, 38.57], [-3.0, 1.98, 38.56], [-12.66, 4.93, 38.27], [-11.13, 3.45, 37.93], [-7.23, 3.46, 37.67], [-5.67, 1.98, 37.55], [-1.65, 4.93, 37.15], [-0.04, 3.45, 36.88], [-9.2, 3.46, 36.9], [-8.18, 1.98, 36.41], [-3.68, 4.94, 36.37], [-2.08, 3.46, 36.12], [-11.79, 3.46, 35.89], [-10.2, 1.98, 35.59], [-6.28, 4.94, 35.35], [-4.69, 3.46, 35.1], [-0.75, 3.45, 34.84], [-12.8, 1.98, 34.58], [-8.3, 4.93, 34.56], [-7.28, 3.46, 34.08], [-2.77, 3.45, 34.06], [-1.17, 1.97, 33.79], [-10.9, 4.94, 33.54], [-9.29, 3.45, 33.28], [-5.39, 3.45, 33.04], [-3.77, 1.98, 32.8], [-13.47, 4.93, 32.5], [-11.9, 3.44, 32.24], [-7.4, 3.46, 32.23], [-6.4, 1.98, 31.77], [-1.85, 4.93, 31.74], [-0.23, 3.48, 31.44], [-10.0, 3.45, 31.2], [-8.4, 1.97, 30.96], [-4.48, 4.93, 30.75], [-2.87, 3.5, 30.45], [-12.5, 3.51, 30.01], [-10.97, 1.97, 29.82], [-6.48, 4.93, 29.9], [-5.49, 3.46, 29.49], [-0.89, 3.45, 29.45], [-13.03, 1.98, 29.27], [-9.13, 4.95, 28.93], [-7.5, 3.4, 28.66], [-3.67, 3.45, 28.5], [-2.53, 1.97, 29.44]], "relaxed_positions_A": [[-8.53, 0.98, 6.76], [-10.24, 5.9, 8.17], [-10.24, 1.97, 9.57], [-8.53, 0.98, 12.48], [-10.24, 0.0, 13.89], [-10.24, 1.97, 15.3], [-8.53, 0.98, 18.21], [-10.24, 0.0, 19.62], [-10.24, 1.97, 21.02], [-8.63, 1.01, 24.32], [-10.46, 0.04, 25.63], [-10.39, 1.95, 27.27], [-10.24, 3.93, 6.76], [-11.95, 2.94, 8.17], [-11.94, 4.92, 9.57], [-10.24, 3.94, 12.48], [-11.94, 2.96, 13.89], [-11.94, 4.93, 15.3], [-10.24, 3.94, 18.21], [-11.94, 2.96, 19.62], [-11.94, 4.93, 21.02], [-10.21, 4.0, 24.28], [-12.06, 3.03, 25.46], [-12.25, 4.95, 27.0], [-5.12, 0.98, 6.76], [-6.83, 5.9, 8.17], [-6.83, 1.97, 9.57], [-5.12, 0.98, 12.48], [-6.82, 0.0, 13.89], [-6.82, 1.97, 15.3], [-5.12, 0.98, 18.21], [-6.82, 0.0, 19.62], [-6.82, 1.97, 21.02], [-5.28, 1.01, 23.94], [-6.8, 5.95, 25.52], [-6.65, 2.06, 26.89], [-6.83, 3.93, 6.76], [-8.54, 2.94, 8.17], [-8.53, 4.92, 9.57], [-6.82, 3.94, 12.48], [-8.53, 2.96, 13.89], [-8.53, 4.93, 15.3], [-6.82, 3.94, 18.21], [-8.53, 2.96, 19.62], [-8.53, 4.93, 21.02], [-6.99, 3.98, 24.23], [-8.64, 2.91, 25.73], [-8.73, 5.03, 27.13], [-1.71, 0.98, 6.76], [-3.42, 5.9, 8.17], [-3.41, 1.97, 9.57], [-1.71, 0.98, 12.48], [-3.41, 0.0, 13.89], [-3.41, 1.97, 15.3], [-1.71, 0.98, 18.21], [-3.41, 0.0, 19.62], [-3.41, 1.97, 21.02], [-1.7, 0.95, 23.7], [-3.43, 0.04, 25.14], [-3.3, 2.04, 26.62], [-3.41, 3.93, 6.76], [-5.12, 2.94, 8.17], [-5.12, 4.92, 9.57], [-3.41, 3.94, 12.48], [-5.12, 2.96, 13.89], [-5.12, 4.93, 15.3], [-3.41, 3.94, 18.21], [-5.12, 2.96, 19.62], [-5.12, 4.93, 21.02], [-3.47, 3.97, 23.76], [-5.02, 3.01, 25.24], [-4.92, 4.98, 26.81], [-11.94, 0.98, 6.76], [-0.0, 5.9, 8.17], [-0.0, 1.97, 9.57], [-11.94, 0.98, 12.48], [0.0, 0.0, 13.89], [0.0, 1.97, 15.3], [-11.94, 0.98, 18.21], [0.0, 0.0, 19.62], [0.0, 1.97, 21.02], [-11.82, 1.08, 24.03], [-13.65, 0.11, 25.18], [-0.16, 2.0, 26.65], [-0.0, 3.93, 6.76], [-1.71, 2.94, 8.17], [-1.71, 4.92, 9.57], [-13.65, 3.94, 12.48], [-1.71, 2.96, 13.89], [-1.71, 4.93, 15.3], [-13.65, 3.94, 18.21], [-1.71, 2.96, 19.62], [-1.71, 4.93, 21.02], [-13.52, 3.98, 23.83], [-1.63, 2.9, 24.99], [-1.68, 4.9, 26.42], [-2.41, 0.48, 39.34], [-0.96, 4.91, 39.12], [-9.84, 1.95, 38.94], [-9.08, 0.47, 38.8], [-4.5, 0.48, 38.59], [-2.99, 4.91, 38.57], [-12.66, 1.95, 38.28], [-11.12, 0.47, 37.95], [-7.23, 0.48, 37.69], [-5.67, 4.92, 37.57], [-1.65, 1.96, 37.17], [-0.04, 0.48, 36.9], [-9.2, 0.48, 36.91], [-8.17, 4.91, 36.42], [-3.67, 1.96, 36.38], [-2.07, 0.48, 36.14], [-11.78, 0.48, 35.9], [-10.19, 4.91, 35.61], [-6.27, 1.96, 35.37], [-4.68, 0.48, 35.12], [-0.74, 0.48, 34.86], [-12.8, 4.91, 34.59], [-8.29, 1.96, 34.58], [-7.27, 0.48, 34.1], [-2.76, 0.48, 34.07], [-1.17, 4.91, 33.81], [-10.89, 1.96, 33.56], [-9.29, 0.48, 33.29], [-5.37, 0.48, 33.06], [-3.77, 4.91, 32.81], [-13.48, 1.96, 32.52], [-11.9, 0.49, 32.27], [-7.39, 0.48, 32.26], [-6.37, 4.92, 31.78], [-1.85, 1.96, 31.74], [-0.24, 0.45, 31.45], [-10.0, 0.49, 31.22], [-8.37, 4.92, 30.99], [-4.49, 1.96, 30.78], [-2.86, 0.44, 30.45], [-12.51, 0.42, 30.05], [-10.93, 4.9, 30.03], [-6.47, 1.95, 29.94], [-5.46, 0.47, 29.48], [-0.91, 0.5, 29.44], [-12.85, 4.92, 28.92], [-9.07, 1.94, 28.85], [-7.44, 0.48, 28.68], [-3.62, 0.42, 28.43], [-2.0, 4.89, 28.24], [-2.41, 3.44, 39.34], [-0.96, 1.96, 39.12], [-9.84, 4.9, 38.94], [-9.08, 3.43, 38.8], [-4.5, 3.44, 38.59], [-2.99, 1.96, 38.57], [-12.66, 4.91, 38.28], [-11.12, 3.43, 37.95], [-7.23, 3.44, 37.69], [-5.67, 1.96, 37.57], [-1.65, 4.91, 37.17], [-0.04, 3.43, 36.9], [-9.2, 3.43, 36.91], [-8.17, 1.96, 36.42], [-3.67, 4.91, 36.38], [-2.07, 3.43, 36.14], [-11.78, 3.43, 35.9], [-10.19, 1.95, 35.61], [-6.27, 4.91, 35.37], [-4.68, 3.44, 35.12], [-0.74, 3.43, 34.86], [-12.8, 1.96, 34.59], [-8.29, 4.91, 34.58], [-7.27, 3.44, 34.1], [-2.76, 3.43, 34.07], [-1.17, 1.95, 33.81], [-10.89, 4.91, 33.56], [-9.29, 3.44, 33.29], [-5.37, 3.44, 33.06], [-3.77, 1.95, 32.82], [-13.47, 4.91, 32.52], [-11.9, 3.42, 32.27], [-7.39, 3.44, 32.25], [-6.39, 1.96, 31.8], [-1.85, 4.91, 31.75], [-0.24, 3.46, 31.44], [-9.99, 3.42, 31.22], [-8.39, 1.95, 30.98], [-4.48, 4.92, 30.77], [-2.86, 3.47, 30.46], [-12.51, 3.48, 30.04], [-10.96, 1.95, 29.88], [-6.48, 4.91, 29.93], [-5.5, 3.45, 29.5], [-0.9, 3.4, 29.43], [-13.04, 1.95, 29.32], [-9.17, 4.9, 28.96], [-7.49, 3.4, 28.69], [-3.67, 3.45, 28.51], [-2.56, 1.95, 29.47]], "largest_force_eV_per_A": 0.09}, "notes_on_the_results": {"warnings": ["The Fermi level has reached r²SCAN's own conduction band, whose carriers hold it back, so the barriers are less sure. The edges are read just behind the relaxed atoms.", "The joined cell has rearranged, moving an atom of B in Ru₂B₃ by 1.5 Å, and another search could end elsewhere.", "Alone, the slab of Ru₂B₃ has rearranged, moving an atom of B by 1.5 Å. Its bare levels are that slab's, and the work is measured against it."]}, "run_times": ["structure search with the learned potential PET-MAD and D3 (196 atoms): 309 s on 16 vCPUs (AMD EPYC).", "r²SCAN+rVV10 potentials and edges of a bulk crystal in our DFT code (3 atoms): 9 s on 16 vCPUs (Intel Xeon).", "HSE06 band edges of a bulk crystal in our DFT code (3 atoms): 12 s on 16 vCPUs (Intel Xeon).", "r²SCAN+rVV10 relaxation of a slab in our DFT code, 7 runs (96 to 196 atoms): 98 to 991 s each on 16 vCPUs (Intel Xeon).", "r²SCAN+rVV10 single point of a slab in our DFT code, 3 runs (196 atoms): 281 to 361 s each on 60 vCPUs (AMD EPYC, Intel Xeon).", "r²SCAN+rVV10 single point of a slab in our DFT code, 4 runs (96 to 100 atoms): 88 to 227 s each on 16 vCPUs (Intel Xeon)."]}